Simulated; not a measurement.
{"material": "Fm-3m MgS(100) on P4mm PbTiO₃(100)", "family": "junctions of semiconductors and insulators", "design": {"substrate": "PbTiO3", "film": "MgS", "fit": 1}, "method": "One abrupt interface between two stoichiometric slabs in vacuum, at 0 K, with the film strained to the substrate. Indices are on the axes of each space group's standard setting. Each crystal was relaxed beforehand in r²SCAN+rVV10 in VASP. The learned potential PET-MAD ranked its faces and endings, and with D3 chose the arrangement, and but for magnetic metals and some other magnets set the film's thinning and inner displacements and each slab's far face, which DFT holds as they are. r²SCAN+rVV10 in our DFT code (PAW, 480 eV, dipole correction) relaxed up to 6 Å on each side of the interface, and the same atoms of each slab alone, for up to three pairs of endings. The values are those of the pair with the highest work of separation less the cost of its two cuts, which is the potential's less what the bare slabs gain in DFT. Band edges are those of the unstrained bulk crystals in HSE06, plus any spin–orbit shift from r²SCAN in VASP, lined up by the atoms' potentials in each slab's middle, and followed to the interface along any field there.", "check_against_measurements": {"summary": "The valence offsets were compared with published measurements on 103 pairs, whatever face was measured, and the conduction offsets on 40, many of them derived from measured gaps. They were 0.91 and 0.93 eV off (root mean square). Half of the valence offsets were within 0.38 eV, but 19 missed by over 1 eV, and the worst by 3.9 eV. Sorted afterwards, those with a face that is said to be made neutral by a partly filled plane, or with a warning of a field, did no better than predicting no change, and those with a gap of over 6 eV were about 1.2 eV off. The work and the dipole are unchecked. About a fifth of the library was added after this comparison: most of its magnets, ordered alloys and semimetals, every crystal of over 24 atoms, and those with Pr, Nd or a noble gas.", "properties": {"valence offset": {"bar": "missed, with a mean error in a change of 0.92 eV, against a bar of 0.35 and 1.76 for predicting no change", "least_change_taken_as_resolved": "0.95 eV"}, "conduction offset": {"bar": "missed, with a mean error in a change of 0.70 eV, against a bar of 0.35 and 1.42 for predicting no change", "least_change_taken_as_resolved": "0.95 eV"}}}, "known_limit": "Our DFT code often warns that a k-mesh, which is shifted off Γ, lacks the crystal's symmetry. For 107 bulk crystals with that warning, the HSE06 gaps were within 0.1 eV of VASP's. Its effect on the slabs is untested.", "warnings": ["Nothing tests how far the two crystals would react in time, or whether this interface could be grown. Other faces, endings or oxygen contents can give very different values."], "substrate": {"formula": "PbTiO3", "space_group": "P4mm", "lattice_lengths_A": [3.895, 3.895, 4.133], "face": "(100)", "cells_in_the_ending": 1, "outer_planes_before_relaxing": "TiO₂, PbO at 1.9 Å", "on_the_relaxed_bare_face": "each element's outermost atom lies at a depth of 0.0 Å for O, 0.2 Å for Ti and 1.7 Å for Pb", "hse06_gap_eV": 2.86, "r2scan_rvv10_gap_without_spin_orbit_coupling_eV": 2.0, "spin_orbit_coupling_included": true, "bare_ionisation_energy_eV": 6.2, "bare_electron_affinity_eV": 3.35}, "film": {"formula": "MgS", "space_group": "Fm-3m", "lattice_lengths_A": [5.18, 5.18, 5.18], "face": "(100)", "cells_in_the_ending": 1, "outer_planes_before_relaxing": "MgS, MgS at 2.6 Å", "on_the_relaxed_bare_face": "each element's outermost atom lies at a depth of 0.0 Å for S and 0.2 Å for Mg", "note": "The lattice lengths are the unstrained crystal's, and the bare levels the strained film's.", "hse06_gap_eV": 3.83, "r2scan_rvv10_gap_without_spin_orbit_coupling_eV": 3.46, "spin_orbit_coupling_included": false, "bare_ionisation_energy_eV": 6.01, "bare_electron_affinity_eV": 2.17}, "fit": "5 cells of MgS(100) on 4 of PbTiO₃(100), with [031] along [010], in 64.4 Å² and 170 atoms; the film is strained by +0.9% and −4.9% in the plane and +1.5% along its normal", "values": {"valence_offset_eV": 0.67, "conduction_offset_eV": 1.65, "work_of_separation_J_per_m2": 0.69, "shortest_distance_across_A": 2.09, "interface_dipole_eV": 0.48, "alignment": "staggered (type II), with the lower conduction edge in PbTiO₃ and the higher valence edge in MgS"}, "standard_errors": {}, "definitions": {"valence_offset_eV": "The film's valence edge less the substrate's.", "conduction_offset_eV": "The film's conduction edge less the substrate's.", "work_of_separation_J_per_m2": "The energy to part the interface into two relaxed slabs, with the film still strained.", "shortest_distance_across_A": "The shortest distance between an atom of the substrate and one of the film.", "interface_dipole_eV": "How far joining raises the film's levels against the substrate's, from where a common vacuum level puts them."}, "search": ["the learned potential PET-MAD, with D3's dispersion, relaxed 32 placings of 2 pairs of endings, and has a work of separation of 0.75 J/m² for this one", "PbTiO₃ ends, before relaxing and in one cell of its face, in TiO₂, PbO at 1.9 Å", "MgS ends, before relaxing and in one cell of its face, in MgS, MgS at 2.6 Å"], "other_endings": ["in the same DFT with PbTiO₃ ending in PbO, TiO₂ at 1.9 Å, which ranks 0.29 J/m² behind: valence offset +0.04 eV, conduction offset +1.02 eV, dipole +0.87 eV and work of separation 0.42 J/m², with a bare ionisation energy of 5.17 eV for PbTiO₃ and Mg–O nearest across (its joined cell's furthest atom, of Mg, moved 0.90 Å)"], "bonding": "shortest distance across 2.09 Å (Mg–O, the film's atom first); contacts within 1.17 times their covalent radii and 0.7 Å of both atoms' shortest: Mg–O 6.2 per nm² at 2.09–2.21 Å, S–Ti 6.2 per nm² at 2.61–2.77 Å", "structure": {"cell_A": [[7.791, 0.0, 0.0], [0.0, 8.266, 0.0], [0.0, 0.0, 50.4]], "symbols": "Pb O Ti O O Pb O Ti O O Pb O Ti O O Pb O Ti O O Pb O Ti O O Pb O Ti O O Pb O Ti O O Pb O Ti O O Pb O Ti O O Pb O Ti O O Pb O Ti O O Pb O Ti O O Pb O Ti O O Pb O Ti O O Pb O Ti O O Pb O Ti O O Pb O Ti O O Pb O Ti O O Pb O Ti O O Pb O Ti O O Mg S Mg S Mg S Mg S Mg S Mg S Mg S Mg S Mg S Mg S Mg S Mg S Mg S Mg S Mg S Mg S Mg S Mg S Mg S Mg S Mg S Mg S Mg S Mg S Mg S Mg S Mg S Mg S Mg S Mg S Mg S Mg S Mg S Mg S Mg S", "substrate_atoms": 100, "positions_from_the_learned_potential_A": [[0.01, 8.09, 7.32], [1.95, 2.58, 7.31], [1.95, 2.21, 9.16], [1.94, 0.44, 9.17], [7.79, 2.58, 9.19], [0.01, 8.25, 11.19], [1.94, 2.56, 11.16], [1.95, 2.23, 13.1], [1.95, 0.44, 13.1], [0.0, 2.54, 13.1], [0.0, 0.02, 15.04], [1.95, 2.54, 15.04], [1.95, 2.23, 16.99], [1.95, 0.44, 16.99], [0.0, 2.54, 16.99], [0.0, 0.02, 18.94], [1.95, 2.54, 18.94], [1.96, 2.27, 20.86], [1.97, 0.49, 20.91], [7.77, 2.57, 20.96], [7.75, 0.17, 22.85], [2.0, 2.73, 22.86], [1.88, 2.2, 24.68], [1.94, 0.46, 24.44], [7.7, 2.35, 24.48], [0.01, 3.96, 7.32], [1.95, 6.71, 7.31], [1.95, 6.35, 9.16], [1.94, 4.57, 9.17], [7.79, 6.71, 9.19], [0.01, 4.12, 11.19], [1.94, 6.69, 11.16], [1.95, 6.36, 13.1], [1.95, 4.58, 13.1], [0.0, 6.68, 13.1], [0.0, 4.15, 15.04], [1.95, 6.68, 15.04], [1.95, 6.36, 16.99], [1.95, 4.58, 16.99], [0.0, 6.68, 16.99], [0.0, 4.15, 18.94], [1.95, 6.68, 18.94], [1.96, 6.35, 20.88], [1.97, 4.59, 20.85], [0.02, 6.63, 20.9], [7.75, 4.16, 22.91], [2.21, 6.53, 22.85], [1.91, 6.64, 24.71], [1.89, 4.94, 25.17], [0.07, 6.78, 24.5], [3.9, 8.09, 7.32], [5.84, 2.58, 7.31], [5.85, 2.21, 9.16], [5.84, 0.44, 9.17], [3.89, 2.58, 9.19], [3.9, 8.25, 11.19], [5.84, 2.56, 11.16], [5.84, 2.23, 13.1], [5.84, 0.44, 13.1], [3.9, 2.54, 13.1], [3.9, 0.02, 15.04], [5.84, 2.54, 15.04], [5.84, 2.23, 16.99], [5.84, 0.44, 16.99], [3.9, 2.54, 16.99], [3.9, 0.02, 18.94], [5.84, 2.54, 18.94], [5.81, 2.27, 20.87], [5.81, 0.48, 20.93], [3.87, 2.58, 20.85], [3.99, 0.01, 22.79], [5.62, 2.64, 22.82], [5.8, 2.13, 24.66], [5.86, 0.41, 24.34], [3.72, 2.43, 25.06], [3.9, 3.96, 7.32], [5.84, 6.71, 7.31], [5.85, 6.35, 9.16], [5.84, 4.57, 9.17], [3.89, 6.71, 9.19], [3.9, 4.12, 11.19], [5.84, 6.69, 11.16], [5.84, 6.36, 13.1], [5.84, 4.58, 13.1], [3.9, 6.68, 13.1], [3.9, 4.15, 15.04], [5.84, 6.68, 15.04], [5.84, 6.36, 16.99], [5.84, 4.58, 16.99], [3.9, 6.68, 16.99], [3.9, 4.15, 18.94], [5.84, 6.68, 18.94], [5.86, 6.3, 20.86], [5.84, 4.54, 20.8], [3.92, 6.67, 20.8], [3.83, 4.25, 22.98], [5.75, 6.39, 22.83], [5.97, 6.21, 24.71], [6.02, 4.39, 25.0], [4.28, 6.69, 25.15], [1.67, 5.35, 42.89], [2.45, 7.83, 43.09], [2.45, 7.83, 40.45], [4.78, 7.0, 40.36], [3.23, 2.05, 37.77], [2.45, 7.83, 37.77], [2.45, 7.83, 35.14], [0.11, 0.39, 35.14], [3.23, 2.05, 32.51], [2.45, 7.83, 32.51], [2.43, 7.78, 29.87], [3.23, 1.99, 29.87], [3.43, 2.21, 27.24], [2.3, 7.71, 27.18], [3.22, 2.05, 42.89], [4.0, 4.52, 43.09], [4.0, 4.53, 40.45], [6.34, 3.7, 40.36], [4.78, 7.01, 37.77], [4.0, 4.53, 37.77], [4.0, 4.53, 35.14], [1.67, 5.35, 35.14], [4.78, 7.01, 32.51], [4.0, 4.53, 32.51], [4.01, 4.53, 29.94], [4.78, 7.07, 29.88], [4.58, 6.95, 27.22], [4.03, 4.55, 27.54], [6.34, 3.7, 42.89], [7.12, 6.18, 43.09], [7.12, 6.18, 40.45], [1.67, 5.35, 40.36], [0.11, 0.39, 37.77], [7.12, 6.18, 37.77], [7.12, 6.18, 35.14], [4.78, 7.01, 35.14], [0.11, 0.39, 32.51], [7.12, 6.18, 32.51], [7.07, 6.16, 29.88], [0.1, 0.39, 29.94], [0.1, 0.38, 27.47], [7.02, 6.29, 27.25], [0.11, 0.39, 42.89], [0.89, 2.87, 43.09], [0.89, 2.87, 40.45], [3.22, 2.04, 40.36], [1.67, 5.35, 37.77], [0.89, 2.87, 37.77], [0.89, 2.87, 35.14], [6.34, 3.7, 35.14], [1.67, 5.35, 32.51], [0.89, 2.87, 32.51], [0.92, 2.86, 29.9], [1.62, 5.34, 29.89], [1.7, 5.15, 27.24], [1.0, 2.73, 27.16], [4.78, 7.0, 42.89], [5.56, 1.22, 43.09], [5.56, 1.22, 40.45], [0.11, 0.39, 40.36], [6.34, 3.7, 37.77], [5.56, 1.22, 37.77], [5.56, 1.22, 35.14], [3.23, 2.05, 35.14], [6.34, 3.7, 32.51], [5.56, 1.22, 32.51], [5.57, 1.27, 29.9], [6.39, 3.69, 29.89], [6.34, 3.92, 27.13], [5.69, 1.37, 27.16]], "relaxed_positions_A": [[0.01, 8.09, 7.32], [1.95, 2.58, 7.31], [1.95, 2.21, 9.16], [1.94, 0.44, 9.17], [7.79, 2.58, 9.19], [0.01, 8.25, 11.19], [1.94, 2.56, 11.16], [1.95, 2.23, 13.1], [1.95, 0.44, 13.1], [0.0, 2.54, 13.1], [0.0, 0.02, 15.04], [1.95, 2.54, 15.04], [1.95, 2.23, 16.99], [1.95, 0.44, 16.99], [0.0, 2.54, 16.99], [0.0, 0.02, 18.94], [1.95, 2.54, 18.94], [1.97, 2.28, 20.87], [1.98, 0.5, 20.93], [7.77, 2.56, 20.97], [7.76, 0.17, 22.79], [2.0, 2.72, 22.87], [1.87, 2.19, 24.67], [1.95, 0.46, 24.43], [7.69, 2.34, 24.49], [0.01, 3.96, 7.32], [1.95, 6.71, 7.31], [1.95, 6.35, 9.16], [1.94, 4.57, 9.17], [7.79, 6.71, 9.19], [0.01, 4.12, 11.19], [1.94, 6.69, 11.16], [1.95, 6.36, 13.1], [1.95, 4.58, 13.1], [0.0, 6.68, 13.1], [0.0, 4.15, 15.04], [1.95, 6.68, 15.04], [1.95, 6.36, 16.99], [1.95, 4.58, 16.99], [0.0, 6.68, 16.99], [0.0, 4.15, 18.94], [1.95, 6.68, 18.94], [1.96, 6.33, 20.87], [1.96, 4.57, 20.83], [0.02, 6.64, 20.91], [7.73, 4.17, 22.9], [2.22, 6.52, 22.85], [1.9, 6.64, 24.7], [1.9, 4.94, 25.17], [0.08, 6.79, 24.5], [3.9, 8.09, 7.32], [5.84, 2.58, 7.31], [5.85, 2.21, 9.16], [5.84, 0.44, 9.17], [3.89, 2.58, 9.19], [3.9, 8.25, 11.19], [5.84, 2.56, 11.16], [5.84, 2.23, 13.1], [5.84, 0.44, 13.1], [3.9, 2.54, 13.1], [3.9, 0.02, 15.04], [5.84, 2.54, 15.04], [5.84, 2.23, 16.99], [5.84, 0.44, 16.99], [3.9, 2.54, 16.99], [3.9, 0.02, 18.94], [5.84, 2.54, 18.94], [5.8, 2.28, 20.87], [5.82, 0.48, 20.94], [3.87, 2.56, 20.83], [3.97, 0.03, 22.78], [5.62, 2.64, 22.82], [5.81, 2.1, 24.65], [5.86, 0.39, 24.34], [3.72, 2.44, 25.05], [3.9, 3.96, 7.32], [5.84, 6.71, 7.31], [5.85, 6.35, 9.16], [5.84, 4.57, 9.17], [3.89, 6.71, 9.19], [3.9, 4.12, 11.19], [5.84, 6.69, 11.16], [5.84, 6.36, 13.1], [5.84, 4.58, 13.1], [3.9, 6.68, 13.1], [3.9, 4.15, 15.04], [5.84, 6.68, 15.04], [5.84, 6.36, 16.99], [5.84, 4.58, 16.99], [3.9, 6.68, 16.99], [3.9, 4.15, 18.94], [5.84, 6.68, 18.94], [5.84, 6.3, 20.86], [5.84, 4.54, 20.8], [3.92, 6.66, 20.8], [3.84, 4.27, 23.08], [5.75, 6.39, 22.82], [5.97, 6.23, 24.7], [6.02, 4.42, 24.99], [4.28, 6.69, 25.14], [1.66, 5.35, 42.93], [2.44, 7.83, 43.13], [2.44, 7.83, 40.49], [4.78, 7.0, 40.4], [3.22, 2.05, 37.8], [2.45, 7.83, 37.8], [2.45, 7.83, 35.18], [0.11, 0.39, 35.18], [3.22, 2.05, 32.55], [2.45, 7.83, 32.55], [2.43, 7.79, 29.9], [3.23, 1.99, 29.89], [3.43, 2.21, 27.23], [2.31, 7.72, 27.2], [3.22, 2.04, 42.93], [4.0, 4.52, 43.13], [4.0, 4.52, 40.49], [6.34, 3.7, 40.4], [4.78, 7.01, 37.8], [4.0, 4.53, 37.8], [4.0, 4.53, 35.18], [1.67, 5.35, 35.18], [4.78, 7.01, 32.55], [4.0, 4.53, 32.55], [4.02, 4.53, 29.96], [4.78, 7.08, 29.9], [4.58, 6.95, 27.21], [4.04, 4.55, 27.54], [6.34, 3.7, 42.93], [7.12, 6.17, 43.13], [7.12, 6.18, 40.49], [1.67, 5.35, 40.4], [0.11, 0.39, 37.8], [7.12, 6.18, 37.8], [7.12, 6.18, 35.18], [4.78, 7.01, 35.18], [0.11, 0.39, 32.55], [7.12, 6.18, 32.55], [7.07, 6.16, 29.91], [0.1, 0.39, 29.96], [0.1, 0.38, 27.48], [7.02, 6.29, 27.26], [0.11, 0.39, 42.93], [0.89, 2.87, 43.13], [0.89, 2.87, 40.49], [3.22, 2.04, 40.4], [1.67, 5.35, 37.8], [0.89, 2.87, 37.8], [0.89, 2.87, 35.18], [6.34, 3.7, 35.18], [1.67, 5.35, 32.55], [0.89, 2.87, 32.55], [0.92, 2.87, 29.93], [1.62, 5.34, 29.91], [1.7, 5.15, 27.24], [1.0, 2.74, 27.17], [4.78, 7.0, 42.93], [5.56, 1.21, 43.13], [5.56, 1.22, 40.49], [0.11, 0.39, 40.4], [6.34, 3.7, 37.8], [5.56, 1.22, 37.8], [5.56, 1.22, 35.18], [3.22, 2.05, 35.18], [6.34, 3.7, 32.55], [5.56, 1.22, 32.55], [5.57, 1.27, 29.94], [6.39, 3.69, 29.91], [6.35, 3.92, 27.11], [5.7, 1.38, 27.16]], "largest_force_eV_per_A": 0.058}, "run_times": ["structure search with the learned potential PET-MAD and D3 (170 atoms): 306 s on 16 vCPUs (Intel Xeon).", "r²SCAN+rVV10 potentials and edges of a bulk crystal in our DFT code, 2 runs (2 to 5 atoms): 3 to 4 s each on 16 vCPUs (AMD EPYC).", "HSE06 band edges of a bulk crystal in our DFT code, 2 runs (2 to 5 atoms): 4 to 10 s each on 16 vCPUs (AMD EPYC).", "r²SCAN+rVV10 relaxation of a slab in our DFT code, 5 runs (70 to 170 atoms): 71 to 331 s each on 16 vCPUs (AMD EPYC, Intel Xeon).", "r²SCAN+rVV10 single point of a slab in our DFT code, 5 runs (70 to 170 atoms): 50 to 661 s each on 16 vCPUs (AMD EPYC, Intel Xeon)."]}